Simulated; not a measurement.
{"material": "Fd-3m LaRh₂(100) on Pnma Sb₂S₃(100)", "family": "metals on semiconductors and insulators", "design": {"substrate": "Sb2S3", "film": "LaRh2", "fit": 1}, "method": "One abrupt interface between two stoichiometric slabs in vacuum, at 0 K, with the film strained to the substrate. Indices are on the axes of each space group's standard setting. Each crystal was relaxed beforehand in r²SCAN+rVV10 in VASP. The learned potential PET-MAD ranked its faces and endings, and with D3 chose the arrangement, and but for magnetic metals and some other magnets set the film's thinning and inner displacements and each slab's far face, which DFT holds as they are. r²SCAN+rVV10 in our DFT code (PAW, 480 eV, dipole correction) relaxed up to 6 Å on each side of the interface, and the same atoms of each slab alone, for up to three pairs of endings. The values are those of the pair with the highest work of separation less the cost of its two cuts, which is the potential's less what the bare slabs gain in DFT. Band edges are those of the unstrained bulk crystals in HSE06, plus any spin–orbit shift from r²SCAN in VASP, lined up by the atoms' potentials in each slab's middle, and followed to the interface along any field there.", "check_against_measurements": {"summary": "The barriers were compared with published measurements on 249 pairs, whatever face was measured and with a pair's two barriers related by its measured gap, and were 0.45 eV off for electrons and 0.53 for holes (root mean square), with the largest misses on wide gaps. Their differences between two substrates under one metal beat predicting none, though for electrons only narrowly without the gaps of over 5 eV, but those between two metals on one substrate didn't: they were 0.44 eV off against 0.38, though 70% of those measured at 0.2 eV or more had the right sign. The works were compared with those of 62 pairs, mostly from liquid drops on ceramics or glass and then raised by 28% (the median by which the solid metals' calculated surface energies exceed their liquids' measured surface tensions), and were 0.76 J/m² too high on average, most of all on nitrides, SiC and diamond, and their differences were worse than predicting none (1.04 against 0.54 J/m²). The dipole is unchecked. Where two metals' barriers were calculated to differ by 0.65 eV or more, the measured difference was typically a third of that, so a ranking of metals is the calculation's, and may not hold in real contacts. The 25 electron barriers that were calculated at 0.6 eV or less, with 1.5 eV or more for holes, were 0.5 eV too low on average. About a fifth of the library was added after this comparison: most of its magnets, ordered alloys and semimetals, every crystal of over 24 atoms, and those with Pr, Nd or a noble gas. Eleven electron barriers with those metals, seven of them Cr's, were then 0.77 eV off, or 0.43 without Cr on BN, which was 2.2 eV too low. Three more were stopped unfinished.", "properties": {"electron barrier": {"bar": "missed, with an error in a change of substrate of 0.63 eV, against a bar of 0.40 and 1.31 for predicting no change", "least_change_taken_as_resolved": "0.65 eV"}, "hole barrier": {"bar": "missed, with an error in a change of substrate of 0.80 eV, against a bar of 0.40 and 1.71 for predicting no change", "least_change_taken_as_resolved": "0.8 eV"}}, "failed": {"a barrier's change between two metals on one substrate": "an error of 0.44 eV, against a bar of 0.40 and 0.38 for predicting no change", "work of separation": "an error in a change of 1.04 J/m², against a bar of 0.45 and 0.54 for predicting no change"}}, "known_limit": "Against measurements of liquid metals on crystals with a gap, this method's works of separation did worse than predicting no change. They are those of ideal, clean faces, and can be many times the measured ones, above all on diamond, SiC and nitrides.", "warnings": ["Nothing tests how far the two crystals would react in time, or whether this interface could be grown. Other faces, endings or oxygen contents can give very different values."], "caution": "Some of these results are doubtful; see the notes after them.", "substrate": {"formula": "Sb2S3", "space_group": "Pnma", "lattice_lengths_A": [11.443, 3.839, 11.22], "face": "(100)", "cells_in_the_ending": 1, "outer_planes_before_relaxing": "S, SbS at 0.8 Å, SbS at 1.9 Å, SbS at 2.8 Å", "on_the_relaxed_bare_face": "each element's outermost atom lies at a depth of 0.0 Å for S and 0.7 Å for Sb", "hse06_gap_eV": 1.78, "r2scan_rvv10_gap_without_spin_orbit_coupling_eV": 1.47, "spin_orbit_coupling_included": true, "bare_ionisation_energy_eV": 5.78, "bare_electron_affinity_eV": 4.0}, "film": {"formula": "LaRh2", "space_group": "Fd-3m", "lattice_lengths_A": [7.628, 7.628, 7.628], "face": "(100)", "cells_in_the_ending": 1, "outer_planes_before_relaxing": "La, Rh₂ at 1.0 Å, La at 1.9 Å, Rh₂ at 2.9 Å", "on_the_relaxed_bare_face": "each element's outermost atom lies at a depth of 0.0 Å for La and 1.1 Å for Rh", "note": "The lattice lengths are the unstrained crystal's, and the bare levels the strained film's.", "bare_work_function_eV": 2.61}, "fit": "3 cells of LaRh₂(100) on 2 of Sb₂S₃(100), with [001] along [010], in 86.1 Å² and 143 atoms; the film is strained by +0.7% and −1.9% in the plane and +1.0% along its normal", "values": {"electron_barrier_eV": 0.46, "hole_barrier_eV": 1.32, "work_of_separation_J_per_m2": 2.78, "shortest_distance_across_A": 2.27, "interface_dipole_eV": -1.85}, "standard_errors": {}, "definitions": {"electron_barrier_eV": "The substrate's conduction edge less the Fermi level.", "hole_barrier_eV": "The Fermi level less the substrate's valence edge.", "work_of_separation_J_per_m2": "The energy to part the interface into two relaxed slabs, with the film still strained.", "shortest_distance_across_A": "The shortest distance between an atom of the substrate and one of the film.", "interface_dipole_eV": "How far joining raises the film's levels against the substrate's, from where a common vacuum level puts them."}, "search": ["the learned potential PET-MAD, with D3's dispersion, relaxed 32 placings of 3 pairs of endings, and has a work of separation of 3.01 J/m² for this one", "Sb₂S₃ ends, before relaxing and in one cell of its face, in S, SbS at 0.8 Å, SbS at 1.9 Å, SbS at 2.8 Å", "LaRh₂ ends, before relaxing and in one cell of its face, in La, Rh₂ at 1.0 Å, La at 1.9 Å, Rh₂ at 2.9 Å"], "other_endings": ["in the same DFT with LaRh₂ ending in Rh₂, La at 1.0 Å, Rh₂ at 1.9 Å, La at 2.9 Å, which ranks 0.56 J/m² behind: electron barrier 0.89 eV, hole barrier 0.89 eV, dipole −1.00 eV and work of separation 2.27 J/m², with a bare work function of 3.89 eV for LaRh₂ and Rh–S nearest across (its joined cell's furthest atom, of Sb, moved 2.45 Å; less sure, for a rearranged joined cell and the start of a reaction or of mixing)"], "bonding": "shortest distance across 2.27 Å (Rh–S, the film's atom first); contacts within 1.17 times their covalent radii and 0.7 Å of both atoms' shortest: Rh–S 9.3 per nm² at 2.27–2.55 Å, Rh–Sb 4.6 per nm² at 2.57–2.71 Å, La–S 15.1 per nm² at 2.68–3.28 Å, La–Sb 3.5 per nm² at 3.17–3.32 Å", "structure": {"cell_A": [[-7.678, 0.0, 0.0], [-3.839, -11.22, 0.0], [0.0, 0.0, 50.4]], "symbols": "S Sb S S Sb Sb S S Sb S S Sb S S Sb Sb S S Sb S S Sb S S Sb Sb S S Sb S S Sb S S Sb Sb S S Sb S S Sb S S Sb Sb S S Sb S S Sb S S Sb Sb S S Sb S S Sb S S Sb Sb S S Sb S S Sb S S Sb Sb S S Sb S Rh Rh La Rh Rh La Rh Rh La Rh Rh La Rh Rh La Rh Rh La Rh Rh La Rh Rh La Rh Rh La Rh Rh La Rh Rh La Rh Rh La Rh Rh La Rh Rh La Rh Rh La Rh Rh La Rh Rh La Rh Rh La Rh Rh La Rh Rh La Rh Rh La", "substrate_atoms": 80, "positions_from_the_learned_potential_A": [[-6.73, -9.14, 7.48], [-4.81, -10.79, 8.17], [-4.81, -6.27, 8.22], [-6.72, -1.45, 9.29], [-6.73, -7.39, 9.4], [-4.8, -3.62, 10.15], [-4.8, -9.91, 10.44], [-6.72, -4.97, 11.19], [-6.73, -0.42, 11.53], [-4.8, -2.2, 12.2], [-6.72, -7.75, 13.21], [-4.8, -6.0, 13.86], [-4.8, -10.54, 14.13], [-6.72, -4.24, 14.98], [-6.72, -9.27, 15.22], [-4.8, -1.95, 15.88], [-4.8, -6.98, 16.12], [-6.72, -0.68, 16.97], [-6.72, -5.22, 17.24], [-4.8, -3.47, 17.9], [-6.72, -9.08, 18.93], [-4.8, -10.83, 19.58], [-4.8, -6.29, 19.85], [-6.72, -1.37, 20.7], [-6.72, -7.56, 20.95], [-4.8, -3.66, 21.6], [-4.8, -9.85, 21.85], [-6.72, -4.93, 22.69], [-6.72, -0.39, 22.97], [-4.8, -2.14, 23.62], [-6.42, -7.46, 24.77], [-4.42, -5.8, 25.6], [-4.71, -10.37, 25.64], [-6.47, -4.13, 26.5], [-6.55, -8.86, 26.87], [-3.68, -1.8, 26.89], [-4.66, -7.03, 27.73], [-4.23, -9.72, 29.64], [-5.0, -2.53, 29.62], [-8.92, -10.52, 30.05], [-10.57, -9.14, 7.48], [-8.65, -10.79, 8.17], [-8.65, -6.27, 8.22], [-2.88, -1.45, 9.29], [-2.89, -7.39, 9.4], [-8.64, -3.62, 10.15], [-8.64, -9.91, 10.44], [-2.88, -4.97, 11.19], [-2.89, -0.42, 11.53], [-0.97, -2.2, 12.2], [-2.88, -7.75, 13.21], [-8.64, -6.0, 13.86], [-8.64, -10.54, 14.13], [-2.88, -4.24, 14.98], [-10.56, -9.27, 15.22], [-0.96, -1.95, 15.88], [-8.64, -6.98, 16.12], [-2.88, -0.68, 16.97], [-2.88, -5.22, 17.24], [-8.64, -3.47, 17.9], [-10.56, -9.08, 18.93], [-8.64, -10.83, 19.58], [-8.64, -6.29, 19.85], [-2.88, -1.37, 20.7], [-2.88, -7.56, 20.95], [-8.64, -3.66, 21.6], [-8.64, -9.85, 21.85], [-2.88, -4.93, 22.69], [-2.88, -0.39, 22.97], [-0.96, -2.14, 23.62], [-2.76, -7.65, 24.64], [-8.09, -5.58, 25.34], [-8.39, -10.39, 25.66], [-2.64, -4.17, 27.22], [-10.31, -9.11, 26.55], [-0.92, -1.16, 27.17], [-8.43, -6.97, 27.49], [-6.83, -7.99, 30.1], [-3.18, -4.81, 29.61], [-8.64, -2.83, 29.98], [-1.13, -0.98, 42.92], [-6.88, -10.27, 42.92], [-5.94, -0.01, 42.54], [-4.93, -10.26, 41.19], [-3.09, -0.97, 41.19], [-7.85, -1.88, 40.3], [-4.99, -8.41, 39.3], [-10.7, -10.32, 39.31], [-2.09, -0.01, 38.37], [-1.12, -2.81, 37.36], [-6.89, -0.94, 37.35], [-4.01, -9.36, 36.39], [-1.09, -0.95, 35.41], [-6.89, -10.32, 35.43], [-9.77, -11.22, 34.52], [-4.94, -10.33, 33.49], [-2.95, -1.0, 33.47], [-7.55, -1.95, 32.37], [-5.02, -8.52, 31.48], [-10.76, -10.33, 31.57], [-2.41, -0.27, 30.02], [-4.97, -4.72, 42.92], [-6.88, -2.79, 42.92], [-2.1, -3.75, 42.54], [-4.93, -2.78, 41.19], [-6.93, -4.72, 41.19], [-4.01, -5.62, 40.3], [-4.99, -0.93, 39.3], [-3.03, -2.84, 39.31], [-5.93, -3.75, 38.37], [-4.96, -6.55, 37.36], [-3.05, -4.68, 37.35], [-4.01, -1.88, 36.39], [-4.98, -4.7, 35.45], [-6.85, -2.78, 35.47], [-2.05, -3.72, 34.38], [-4.89, -2.85, 33.54], [-6.94, -4.63, 33.58], [-4.18, -5.57, 32.51], [-4.93, -0.98, 31.7], [-3.02, -2.82, 31.44], [-6.81, -5.22, 29.14], [-8.81, -8.46, 42.92], [-3.04, -6.53, 42.92], [-5.94, -7.49, 42.54], [-8.77, -6.52, 41.19], [-3.09, -8.46, 41.19], [-7.85, -9.36, 40.3], [-8.83, -4.67, 39.3], [-6.87, -6.58, 39.31], [-9.77, -7.49, 38.37], [-8.8, -10.29, 37.36], [-6.89, -8.42, 37.35], [-7.85, -5.62, 36.39], [-8.83, -8.43, 35.42], [-3.08, -6.56, 35.42], [-5.93, -7.52, 34.52], [-8.93, -6.5, 33.49], [-3.08, -8.41, 33.45], [-7.85, -9.37, 32.57], [-8.83, -4.84, 31.44], [-6.9, -6.56, 31.89], [-9.88, -7.83, 29.94]], "relaxed_positions_A": [[-6.73, -9.14, 7.48], [-4.81, -10.79, 8.17], [-4.81, -6.27, 8.22], [-6.72, -1.45, 9.29], [-6.73, -7.39, 9.4], [-4.8, -3.62, 10.15], [-4.8, -9.91, 10.44], [-6.72, -4.97, 11.19], [-6.73, -0.42, 11.53], [-4.8, -2.2, 12.2], [-6.72, -7.75, 13.21], [-4.8, -6.0, 13.86], [-4.8, -10.54, 14.13], [-6.72, -4.24, 14.98], [-6.72, -9.27, 15.22], [-4.8, -1.95, 15.88], [-4.8, -6.98, 16.12], [-6.72, -0.68, 16.97], [-6.72, -5.22, 17.24], [-4.8, -3.47, 17.9], [-6.72, -9.08, 18.93], [-4.8, -10.83, 19.58], [-4.8, -6.29, 19.85], [-6.72, -1.37, 20.7], [-6.72, -7.56, 20.95], [-4.8, -3.66, 21.6], [-4.8, -9.85, 21.85], [-6.72, -4.93, 22.69], [-6.72, -0.39, 22.97], [-4.8, -2.14, 23.62], [-6.4, -7.43, 24.74], [-4.38, -5.79, 25.6], [-4.69, -10.43, 25.63], [-6.44, -4.14, 26.49], [-6.5, -8.85, 26.86], [-3.68, -1.86, 26.94], [-4.65, -7.05, 27.71], [-4.21, -9.74, 29.64], [-4.99, -2.47, 29.69], [-8.88, -10.52, 30.08], [-10.57, -9.14, 7.48], [-8.65, -10.79, 8.17], [-8.65, -6.27, 8.22], [-2.88, -1.45, 9.29], [-2.89, -7.39, 9.4], [-8.64, -3.62, 10.15], [-8.64, -9.91, 10.44], [-2.88, -4.97, 11.19], [-2.89, -0.42, 11.53], [-0.97, -2.2, 12.2], [-2.88, -7.75, 13.21], [-8.64, -6.0, 13.86], [-8.64, -10.54, 14.13], [-2.88, -4.24, 14.98], [-10.56, -9.27, 15.22], [-0.96, -1.95, 15.88], [-8.64, -6.98, 16.12], [-2.88, -0.68, 16.97], [-2.88, -5.22, 17.24], [-8.64, -3.47, 17.9], [-10.56, -9.08, 18.93], [-8.64, -10.83, 19.58], [-8.64, -6.29, 19.85], [-2.88, -1.37, 20.7], [-2.88, -7.56, 20.95], [-8.64, -3.66, 21.6], [-8.64, -9.85, 21.85], [-2.88, -4.93, 22.69], [-2.88, -0.39, 22.97], [-0.96, -2.14, 23.62], [-2.74, -7.66, 24.62], [-8.06, -5.56, 25.33], [-8.38, -10.43, 25.62], [-2.67, -4.2, 27.3], [-10.29, -9.17, 26.48], [-0.94, -1.18, 27.24], [-8.38, -6.94, 27.45], [-6.83, -8.0, 30.11], [-3.14, -4.83, 29.72], [-8.6, -2.83, 30.07], [-1.16, -0.99, 42.94], [-6.91, -10.28, 42.95], [-5.97, -0.02, 42.56], [-4.96, -10.28, 41.21], [-3.12, -0.99, 41.21], [-7.88, -1.9, 40.33], [-5.02, -8.43, 39.32], [-10.73, -10.33, 39.33], [-2.12, -0.02, 38.4], [-1.15, -2.82, 37.38], [-6.92, -0.95, 37.38], [-4.04, -9.37, 36.42], [-1.13, -0.96, 35.4], [-6.91, -10.33, 35.42], [-9.78, -11.23, 34.59], [-4.98, -10.33, 33.47], [-2.97, -1.01, 33.48], [-7.57, -1.95, 32.47], [-4.99, -8.49, 31.47], [-10.74, -10.28, 31.6], [-2.36, -0.25, 30.1], [-5.0, -4.73, 42.94], [-6.91, -2.8, 42.95], [-2.13, -3.76, 42.56], [-4.96, -2.8, 41.21], [-6.96, -4.73, 41.21], [-4.04, -5.64, 40.33], [-5.02, -0.95, 39.32], [-3.06, -2.85, 39.33], [-5.96, -3.76, 38.4], [-4.99, -6.56, 37.38], [-3.08, -4.69, 37.38], [-4.04, -1.89, 36.42], [-5.0, -4.71, 35.48], [-6.87, -2.8, 35.49], [-2.09, -3.74, 34.45], [-4.91, -2.88, 33.55], [-6.97, -4.65, 33.6], [-4.18, -5.65, 32.6], [-4.96, -0.95, 31.76], [-3.06, -2.84, 31.46], [-6.76, -5.25, 29.16], [-8.84, -8.47, 42.94], [-3.07, -6.54, 42.95], [-5.97, -7.5, 42.56], [-8.8, -6.54, 41.21], [-3.12, -8.47, 41.21], [-7.88, -9.38, 40.33], [-8.86, -4.69, 39.32], [-6.9, -6.59, 39.33], [-9.8, -7.5, 38.4], [-8.83, -10.31, 37.38], [-6.92, -8.43, 37.38], [-7.88, -5.63, 36.42], [-8.86, -8.44, 35.44], [-3.11, -6.59, 35.46], [-5.97, -7.53, 34.58], [-8.97, -6.49, 33.54], [-3.09, -8.43, 33.5], [-7.88, -9.32, 32.58], [-8.78, -4.79, 31.51], [-6.97, -6.6, 31.89], [-9.9, -7.88, 29.75]], "largest_force_eV_per_A": 0.044}, "notes_on_the_results": {"warnings": ["The joined cell has rearranged, moving an atom of S in Sb₂S₃ by 4.3 Å and an atom of La in LaRh₂ by 2.2 Å, and another search could end elsewhere.", "The crystals have begun to react or mix, and the values include that. These atoms have lost at least half of their shortest bonds to their own crystal, and are bonded to the other: 3 S of Sb₂S₃ (from Sb to Rh), 2 Sb of Sb₂S₃ (from S to Rh) and 1 La of LaRh₂ (from Rh to S)."]}, "run_times": ["structure search with the learned potential PET-MAD and D3 (143 atoms): 572 s on 16 vCPUs (AMD EPYC).", "r²SCAN+rVV10 potentials and edges of a bulk crystal in our DFT code (20 atoms): 6 s on 16 vCPUs (AMD EPYC).", "HSE06 band edges of a bulk crystal in our DFT code (20 atoms): 18 s on 16 vCPUs (AMD EPYC).", "r²SCAN+rVV10 relaxation of a slab in our DFT code, 5 runs (63 to 143 atoms): 49 to 476 s each on 16 vCPUs (AMD EPYC, Intel Xeon).", "r²SCAN+rVV10 single point of a slab in our DFT code, 2 runs (143 atoms): 372 to 566 s each on 60 vCPUs (Intel Xeon).", "r²SCAN+rVV10 single point of a slab in our DFT code, 3 runs (63 to 80 atoms): 152 to 337 s each on 16 vCPUs (AMD EPYC, Intel Xeon)."]}